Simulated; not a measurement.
{"formula": "Fr2CaAt4", "space_group": "I4/mmm", "property": "orbital make-up of the electronic states", "method": {"name": "r²SCAN+rVV10, with Löwdin's projections of the states", "program": "our DFT code", "known_error": "In our tests on 61 crystals, our DFT code and VASP agreed within 0.05 eV on a centre and 1 point on a share nine times in ten, but another choice of orbitals often changes a share by 10 to 60% of itself, and typically moves a centre by 0.1 eV, or by 0.3 for an early metal's d and 0.7 for a metal's p."}, "notes": ["Our DFT code projects the states on free atoms' orbitals, made orthogonal by Löwdin's method, and our own script averages over energy, so counts and shares are approximate.", "A shell's centre is the mean energy of the middle 80% of its filled states, over all its element's atoms, and its marks are the means around their 10% and 90% points. Its count includes its share of the bonds, so a formally empty shell has one too.", "Energies are from the valence-band top, and states are counted down to −17 eV. A shell may have gaps between its marks, so its centre is a mean and needn't be a level. Weight in a distant band can pull a mark far out, and the centre too.", "The shares of the highest filled and the lowest empty state are means over any states that are degenerate with them. Those within 0.3 eV can differ, since a flatter band nearby can outweigh that state.", "The empty d shell of Ca is projected on for the shares, and not for the counts.", "The d shell of Ca is wide enough to take in part of the neighbours' states, so its weight in the filled states can be too high.", "These states are calculated without spin–orbit coupling, which would split At 6p.", "The remaining notes are on the crystal's structure and ground state.", "Nearly all the compounds of At and Fr from which the hull is built are copies of like elements' compounds, so a missing competing phase is likelier than usual.", "Spin–orbit coupling, left out unless a result names it, is strong in At. In our r²SCAN tests it raised four astatides' formation energies by 0.2 eV per At atom, lowered KAtF₄'s by as much, and narrowed the astatides' gaps by up to 0.9 eV.", "The gap in r²SCAN+rVV10 is typically 20 to 30% too narrow, by our tests.", "With spin–orbit coupling a gap in r²SCAN+rVV10 is usually too narrow, so it needn't be nearer the real one than the gap without."], "caution": "Some of these results are doubtful; see the notes after them.", "values": {"filled_shells": {"At 6p": {"electrons_per_atom": 5.7, "centre_eV": -0.94, "lower_mark_eV": -2.1, "upper_mark_eV": -0.2}}, "shares_within_0.3_eV_of_the_valence_band_top_percent": {"At 6p": 98, "the rest": 2}, "shares_within_0.3_eV_of_the_conduction_band_bottom_percent": {"At 6p": 3, "Ca 3d": 1, "the rest": 96}, "shares_of_the_highest_filled_state_percent": {"At 6p": 100}, "shares_of_the_lowest_empty_state_percent": {"the rest": 100}}, "structure": {"cell": {"a": 6.226, "c": 19.771}, "sites": [["Fr", "4e", 0, 0, 0.3604], ["Ca", "2a", 0, 0, 0], ["At", "4c", 0, 0.5, 0], ["At", "4e", 0, 0, 0.1624]], "relaxed_in": "r²SCAN+rVV10", "starting_structure": "a guess, made by putting other elements into another crystal's structure, with its cell estimated from like compounds, by learned potentials and a fit to DFT's volumes"}, "ground_state": {"method": "r²SCAN+rVV10", "program": "our DFT code", "energy_above_hull_meV_per_atom": 33, "magnetic_order": "none"}, "notes_on_the_results": {"notes": ["The rest of the states lies in shells that aren't named, such as most elements' outer s, or in no orbital, as between the atoms. At the conduction-band bottom it is so large that the named shells are a poor description. Most metals' empty p shells aren't projected on, so their neighbours' counts and shares take in part of that weight."]}, "run_times": {"this_property": ["Our DFT code, r²SCAN+rVV10 single point with density of states, 2 runs (7 atoms, 5×5×5 k-mesh, 10×10×10 k-mesh for the density of states): 27 to 39 s each on 16 vCPUs (Intel Xeon).", "Of these, the runs added for the analysis of the shells (methods run: r²SCAN+rVV10) used 10 vCPU-minutes.", "Of these, the runs added for the analysis of the band edges (methods run: r²SCAN+rVV10) used 7.2 vCPU-minutes.", "A calculation may also rest on runs that weren't added for it."]}}